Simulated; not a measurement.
{"series": "Guests between the atoms in Al8SbAs7 (F-43m)", "what_changes": "the guest", "about": "These values are gathered from the members' own records, and the series may have further members that aren't given here. A pair of members is compared in the methods that have both. The methods disagree on it if two put it in opposite orders, each by more than any stated margin, and it's otherwise too close to tell if one is within that margin. Signs are counted likewise. A percentage is null where the mean size is within the margin. Agreement between methods doesn't show that they're right.", "quantities": [{"quantity": "the donor level, at which it stops being positive, in eV below the conduction-band bottom", "methods_and_checks": ["Each member is one guest atom in a supercell at one k-point, corrected for the cell's size, and usually by a larger cell in r²SCAN, which in narrow gaps has four. With VASP its structures were searched for in PBEsol and relaxed in r²SCAN, with rVV10 where that is named. The hybrids HSE06 and DD-RSH-CAM, in our DFT code, start mainly from those and from each other's, and r²SCAN's levels are set against HSE06's band edges, so the three aren't independent. Spin–orbit coupling is left out. Where an element has several sites, members may be on different ones. A value that isn't settled is left out, and the members' own records have further doubts. On 104 measured levels r²SCAN was 14% of the gap off on average, which passed our mark. It missed on 3d metals on a site and in Ge. On 105 measured levels HSE06 was 13% of the gap off on average, which passed our mark. It missed on 3d metals on a site, on interstitials and in Ge. On 98 measured levels DD-RSH-CAM was 16% of the gap off on average, which passed our mark. It missed on 3d metals on a site, on interstitials, in Ge, on single acceptors, on interstitial hydrogen and on 3d metals. The tests of the method as it's run here weren't blind: the calculation, and our rules for which values count, were refined after results on those cases had been seen, though nothing was fitted to them. In earlier blind tests against measurement, all three passed our mark on hydrogen and missed it on single donors, and r²SCAN passed it on 3d metals and missed it on single acceptors. A level in the gap is never negative, so the tally of signs says nothing here."], "members": [{"member": "H", "note": "It is (+1/−1) in each method.", "r²SCAN": 0.97, "HSE06": 0.99, "DD-RSH-CAM": 1.05}, {"member": "Li", "note": "A hydrogen-like model gives it in each method.", "r²SCAN": 0.03, "HSE06": 0.03, "DD-RSH-CAM": 0.03}, {"member": "B", "note": "It is (+1/−1) in HSE06 and DD-RSH-CAM. At a charge of +3 and +1 it has taken one Sb's site in r²SCAN, so the atom without a site is the host's.", "r²SCAN": 0.38, "HSE06": 0.38, "DD-RSH-CAM": 0.42}, {"member": "C", "r²SCAN": 1.3, "HSE06": 1.37, "DD-RSH-CAM": 1.39}, {"member": "N", "r²SCAN": 1.38, "HSE06": 1.44, "DD-RSH-CAM": 1.47}, {"member": "O", "note": "It is (+1/−1) in r²SCAN. A spread carrier makes it less sure in HSE06 and DD-RSH-CAM.", "r²SCAN": 1.31, "HSE06": 1.48, "DD-RSH-CAM": 1.6}, {"member": "F", "note": "It is (+1/−1) in r²SCAN. A spread carrier makes it less sure in HSE06 and DD-RSH-CAM.", "r²SCAN": 1.43, "HSE06": 1.51, "DD-RSH-CAM": 1.6}, {"member": "Na", "note": "A hydrogen-like model gives it in each method.", "r²SCAN": 0.03, "HSE06": 0.03, "DD-RSH-CAM": 0.03}, {"member": "Mg", "note": "It is (+2/0) in each method. At a charge of 0 it has taken one Al's site in r²SCAN, so the atom without a site is the host's.", "r²SCAN": 0.23, "HSE06": 0.3, "DD-RSH-CAM": 0.38}, {"member": "Si", "note": "It is (+2/0) in HSE06 and DD-RSH-CAM. It was also given starting structures that our other runs suggested, which other members may have lacked. At a charge of −2 it has taken one As's site in r²SCAN, so the atom without a site is the host's.", "r²SCAN": 0.46, "HSE06": 0.55, "DD-RSH-CAM": 0.61}, {"member": "P", "note": "It rests on a trapped carrier's orbital in r²SCAN. At a charge of +3 it has taken one Sb's site in r²SCAN, so the atom without a site is the host's.", "r²SCAN": 0.84, "HSE06": 0.85, "DD-RSH-CAM": 0.89}, {"member": "Cl", "note": "It is (+1/−1) in each method.", "r²SCAN": 0.95, "HSE06": 0.99, "DD-RSH-CAM": 1.04}, {"member": "Ar", "note": "None was found in each method."}, {"member": "K", "note": "A hydrogen-like model gives it in each method.", "r²SCAN": 0.03, "HSE06": 0.03, "DD-RSH-CAM": 0.03}, {"member": "Mn", "note": "It isn't settled in HSE06 and DD-RSH-CAM.", "r²SCAN": 0.04}, {"member": "Fe", "note": "It isn't settled in DD-RSH-CAM.", "r²SCAN": 0.41, "HSE06": 0.01}, {"member": "Co", "note": "It isn't settled in HSE06 and DD-RSH-CAM.", "r²SCAN": 0.05}, {"member": "Ni", "note": "It isn't settled in DD-RSH-CAM.", "r²SCAN": 1.16, "HSE06": 0.94}, {"member": "Cu", "note": "A hydrogen-like model gives it in each method.", "r²SCAN": 0.03, "HSE06": 0.03, "DD-RSH-CAM": 0.03}, {"member": "Zn", "note": "It isn't settled in r²SCAN.", "HSE06": 0.53, "DD-RSH-CAM": 0.51}, {"member": "Mo", "r²SCAN": 0.69, "HSE06": 0.73, "DD-RSH-CAM": 0.76}, {"member": "Ru", "r²SCAN": 0.76, "HSE06": 0.85, "DD-RSH-CAM": 1.05}, {"member": "Pd", "r²SCAN": 1.35, "HSE06": 1.52, "DD-RSH-CAM": 1.57}, {"member": "Ag", "note": "A hydrogen-like model gives it in r²SCAN and HSE06. A spread carrier makes it less sure in DD-RSH-CAM.", "r²SCAN": 0.03, "HSE06": 0.03, "DD-RSH-CAM": 0.05}, {"member": "Ta", "r²SCAN": 0.28, "HSE06": 0.3, "DD-RSH-CAM": 0.38}, {"member": "W", "r²SCAN": 0.6, "HSE06": 0.64, "DD-RSH-CAM": 0.71}, {"member": "Au", "note": "It is (+1/−1) in HSE06 and DD-RSH-CAM. It isn't settled in r²SCAN.", "HSE06": 0.35, "DD-RSH-CAM": 0.4}], "agreement": {"margin": 0.05, "all methods": {"on_each_member's_sign": {"agree": 18, "disagree": 0, "too_close_to_tell": 6}, "on_each_pair's_order": {"agree": 231, "disagree": 4, "too_close_to_tell": 37}}, "HSE06 against r²SCAN": {"on_each_member's_sign": {"agree": 16, "disagree": 0, "too_close_to_tell": 6}, "on_each_pair's_order": {"agree": 199, "disagree": 2, "too_close_to_tell": 30}, "mean_difference": 0.0159, "mean_absolute_difference_as_percent_of_the_mean_size": 10.9, "mean_absolute_difference_in_changes_between_members_as_percent_of_their_mean_size": 18.5}, "DD-RSH-CAM against r²SCAN": {"on_each_member's_sign": {"agree": 15, "disagree": 0, "too_close_to_tell": 5}, "on_each_pair's_order": {"agree": 164, "disagree": 2, "too_close_to_tell": 24}, "mean_difference": 0.101, "mean_absolute_difference_as_percent_of_the_mean_size": 15.4, "mean_absolute_difference_in_changes_between_members_as_percent_of_their_mean_size": 16.6}}}, {"quantity": "the acceptor level, at which it turns negative, in eV above the valence-band top", "methods_and_checks": ["Each member is one guest atom in a supercell at one k-point, corrected for the cell's size, and usually by a larger cell in r²SCAN, which in narrow gaps has four. With VASP its structures were searched for in PBEsol and relaxed in r²SCAN, with rVV10 where that is named. The hybrids HSE06 and DD-RSH-CAM, in our DFT code, start mainly from those and from each other's, and r²SCAN's levels are set against HSE06's band edges, so the three aren't independent. Spin–orbit coupling is left out. Where an element has several sites, members may be on different ones. A value that isn't settled is left out, and the members' own records have further doubts. On 104 measured levels r²SCAN was 14% of the gap off on average, which passed our mark. It missed on 3d metals on a site and in Ge. On 105 measured levels HSE06 was 13% of the gap off on average, which passed our mark. It missed on 3d metals on a site, on interstitials and in Ge. On 98 measured levels DD-RSH-CAM was 16% of the gap off on average, which passed our mark. It missed on 3d metals on a site, on interstitials, in Ge, on single acceptors, on interstitial hydrogen and on 3d metals. The tests of the method as it's run here weren't blind: the calculation, and our rules for which values count, were refined after results on those cases had been seen, though nothing was fitted to them. In earlier blind tests against measurement, all three passed our mark on hydrogen and missed it on single donors, and r²SCAN passed it on 3d metals and missed it on single acceptors. A level in the gap is never negative, so the tally of signs says nothing here."], "members": [{"member": "H", "note": "It is (+1/−1) in each method.", "r²SCAN": 0.68, "HSE06": 0.67, "DD-RSH-CAM": 0.74}, {"member": "Li", "note": "None was found in each method."}, {"member": "B", "note": "It is (+1/−1) in HSE06 and DD-RSH-CAM. At a charge of +3 and +1 it has taken one Sb's site in r²SCAN, so the atom without a site is the host's.", "r²SCAN": 1.29, "HSE06": 1.28, "DD-RSH-CAM": 1.36}, {"member": "C", "r²SCAN": 1.48, "HSE06": 1.32, "DD-RSH-CAM": 1.43}, {"member": "N", "note": "It is (0/−3) in r²SCAN.", "r²SCAN": 1.18, "HSE06": 1.17, "DD-RSH-CAM": 1.24}, {"member": "O", "note": "It is (+1/−1) in r²SCAN. A spread carrier makes it less sure in HSE06 and DD-RSH-CAM.", "r²SCAN": 0.34, "HSE06": 0.38, "DD-RSH-CAM": 0.48}, {"member": "F", "note": "It is (+1/−1) in r²SCAN. A spread carrier makes it less sure in HSE06 and DD-RSH-CAM.", "r²SCAN": 0.22, "HSE06": 0.28, "DD-RSH-CAM": 0.46}, {"member": "Na", "note": "None was found in each method."}, {"member": "Mg", "note": "None was found in HSE06 and DD-RSH-CAM. None is counted, though there may be one, in r²SCAN. At a charge of 0 it has taken one Al's site in r²SCAN, so the atom without a site is the host's."}, {"member": "Si", "note": "It is (0/−2) in each method. It was also given starting structures that our other runs suggested, which other members may have lacked. At a charge of −2 it has taken one As's site in r²SCAN, so the atom without a site is the host's.", "r²SCAN": 1.57, "HSE06": 1.57, "DD-RSH-CAM": 1.68}, {"member": "P", "note": "It rests on a trapped carrier's orbital in r²SCAN. At a charge of +3 it has taken one Sb's site in r²SCAN, so the atom without a site is the host's.", "r²SCAN": 0.9, "HSE06": 0.88, "DD-RSH-CAM": 0.94}, {"member": "Cl", "note": "It is (+1/−1) in each method.", "r²SCAN": 0.7, "HSE06": 0.68, "DD-RSH-CAM": 0.74}, {"member": "Ar", "note": "None was found in each method."}, {"member": "K", "note": "None was found in each method."}, {"member": "Ti", "note": "None is counted, though there may be one, in each method."}, {"member": "Cr", "note": "None is counted, though there may be one, in each method."}, {"member": "Mn", "note": "None was found in r²SCAN. None is counted, though there may be one, in HSE06 and DD-RSH-CAM."}, {"member": "Fe", "note": "None was found in r²SCAN and HSE06. None is counted, though there may be one, in DD-RSH-CAM."}, {"member": "Co", "note": "None is counted, though there may be one, in each method."}, {"member": "Ni", "note": "None was found in r²SCAN and HSE06. It isn't settled in DD-RSH-CAM."}, {"member": "Cu", "note": "None was found in each method."}, {"member": "Zn", "note": "None is counted, though there may be one, in HSE06 and DD-RSH-CAM. It isn't settled in r²SCAN."}, {"member": "Mo", "note": "None is counted, though there may be one, in each method."}, {"member": "Ru", "note": "None was found in each method."}, {"member": "Pd", "note": "None was found in each method."}, {"member": "Ag", "note": "None was found in each method."}, {"member": "Ta", "note": "None was found in each method."}, {"member": "W", "note": "None is counted, though there may be one, in each method."}, {"member": "Au", "note": "It is (+1/−1) in HSE06 and DD-RSH-CAM. It isn't settled in r²SCAN.", "HSE06": 1.32, "DD-RSH-CAM": 1.39}], "agreement": {"margin": 0.05, "all methods": {"on_each_member's_sign": {"agree": 10, "disagree": 0}, "on_each_pair's_order": {"agree": 40, "disagree": 0, "too_close_to_tell": 5}}, "DD-RSH-CAM against HSE06": {"on_each_member's_sign": {"agree": 10, "disagree": 0}, "on_each_pair's_order": {"agree": 40, "disagree": 0, "too_close_to_tell": 5}, "mean_difference": 0.091, "mean_absolute_difference_as_percent_of_the_mean_size": 9.5, "mean_absolute_difference_in_changes_between_members_as_percent_of_their_mean_size": 7.4}, "r²SCAN against HSE06": {"on_each_member's_sign": {"agree": 9, "disagree": 0}, "on_each_pair's_order": {"agree": 34, "disagree": 0, "too_close_to_tell": 2}, "mean_difference": 0.0144, "mean_absolute_difference_as_percent_of_the_mean_size": 4.0, "mean_absolute_difference_in_changes_between_members_as_percent_of_their_mean_size": 11.4}}}, {"quantity": "formation energy from the elements at 0 K, with the Fermi level in mid-gap, in eV", "methods_and_checks": ["The guest comes from its element at 0 K, and any atom that it replaces returns to its own, so no compound limits their chemical potentials. The Fermi level is in the middle of HSE06's gap, and each method has its own lowest charge there. The elements have r²SCAN's structures and magnetic orders in each method, but for weak moments and moves worth under 0.05 eV, and any change that r²SCAN found in a larger supercell is added in each. Unless it's noted otherwise, the r²SCAN and rev-vdW-DF2 values are VASP's, shifted by our DFT code's difference from it on single points in r²SCAN. The HSE06 value comes from the same code and supercells as its levels, with no dispersion forces. The rev-vdW-DF2 value comes from single points in VASP on r²SCAN's structures and spins, at each charge within 0.5 eV of the lowest in r²SCAN. HSE06's and rev-vdW-DF2's formation energies haven't been checked against measurements."], "members": [{"member": "H", "r²SCAN": 1.07, "HSE06": 1.05, "rev-vdW-DF2": 0.93}, {"member": "Li", "r²SCAN": -0.58, "HSE06": -0.52, "rev-vdW-DF2": -0.5}, {"member": "B", "note": "At a charge of +3 and +1 it has taken one Sb's site in r²SCAN, so the atom without a site is the host's.", "r²SCAN": 3.8, "rev-vdW-DF2": 3.35}, {"member": "C", "r²SCAN": 3.9, "HSE06": 4.12, "rev-vdW-DF2": 4.01}, {"member": "N", "r²SCAN": 1.29, "HSE06": 1.5, "rev-vdW-DF2": 1.25}, {"member": "O", "r²SCAN": -2.34, "HSE06": -2.11, "rev-vdW-DF2": -2.47}, {"member": "F", "r²SCAN": -3.28, "HSE06": -3.09, "rev-vdW-DF2": -3.26}, {"member": "Na", "r²SCAN": 0.54, "HSE06": 0.69, "rev-vdW-DF2": 0.69}, {"member": "Mg", "note": "At a charge of 0 it has taken one Al's site in r²SCAN, so the atom without a site is the host's.", "r²SCAN": 0.98, "HSE06": 1.1, "rev-vdW-DF2": 1.08}, {"member": "Si", "note": "It was also given starting structures that our other runs suggested, which other members may have lacked. At a charge of −2 it has taken one As's site in r²SCAN, so the atom without a site is the host's.", "r²SCAN": 3.5, "HSE06": 3.49, "rev-vdW-DF2": 3.06}, {"member": "P", "note": "At a charge of +3 it has taken one Sb's site in r²SCAN, so the atom without a site is the host's.", "r²SCAN": 2.93, "HSE06": 2.89}, {"member": "Cl", "r²SCAN": 1.01, "HSE06": 1.06, "rev-vdW-DF2": 0.74}, {"member": "Ar", "r²SCAN": 4.2, "HSE06": 4.22, "rev-vdW-DF2": 3.82}, {"member": "K", "r²SCAN": 2.32, "HSE06": 2.47, "rev-vdW-DF2": 2.18}, {"member": "Ti", "r²SCAN": 1.01, "rev-vdW-DF2": 1.4}, {"member": "Cr", "r²SCAN": 1.51, "rev-vdW-DF2": 1.99}, {"member": "Mn", "note": "HSE06's value rests on elemental Mn, and a hybrid is poorly suited to a magnetic metal.", "r²SCAN": 1.27, "HSE06": 0.84, "rev-vdW-DF2": 1.84}, {"member": "Fe", "note": "HSE06's value rests on elemental Fe, and a hybrid is poorly suited to a magnetic metal.", "r²SCAN": 1.9, "HSE06": 1.34, "rev-vdW-DF2": 2.11}, {"member": "Co", "r²SCAN": 1.39, "rev-vdW-DF2": 1.78}, {"member": "Ni", "note": "HSE06's value rests on elemental Ni, and a hybrid is poorly suited to a magnetic metal.", "r²SCAN": 1.24, "HSE06": 0.96, "rev-vdW-DF2": 1.15}, {"member": "Cu", "r²SCAN": 1.24, "HSE06": 1.0, "rev-vdW-DF2": 1.21}, {"member": "Zn", "HSE06": 1.95}, {"member": "Mo", "note": "HSE06's value rests on elemental Mo, and a hybrid is poorly suited to a metal with partly filled d bands.", "r²SCAN": 2.7, "HSE06": 2.56, "rev-vdW-DF2": 2.84}, {"member": "Ru", "note": "The charge in mid-gap is +1 in r²SCAN, 0 in HSE06, +1 in rev-vdW-DF2. HSE06's value rests on elemental Ru, and a hybrid is poorly suited to a metal with partly filled d bands.", "r²SCAN": 2.07, "HSE06": 1.64, "rev-vdW-DF2": 2.25}, {"member": "Pd", "note": "HSE06's value rests on elemental Pd, and a hybrid is poorly suited to a metal with partly filled d bands.", "r²SCAN": 0.79, "HSE06": 0.35, "rev-vdW-DF2": 0.76}, {"member": "Ag", "r²SCAN": 1.69, "HSE06": 1.61, "rev-vdW-DF2": 1.64}, {"member": "Ta", "note": "The charge in mid-gap is +2 in r²SCAN, +2 in HSE06, +1 in rev-vdW-DF2. HSE06's value rests on elemental Ta, and a hybrid is poorly suited to a metal with partly filled d bands.", "r²SCAN": 3.25, "HSE06": 3.21, "rev-vdW-DF2": 3.48}, {"member": "W", "note": "HSE06's value rests on elemental W, and a hybrid is poorly suited to a metal with partly filled d bands.", "r²SCAN": 3.97, "HSE06": 3.95, "rev-vdW-DF2": 4.0}, {"member": "Au", "HSE06": 1.88}], "agreement": {"margin": 0.1, "all methods": {"on_each_member's_sign": {"agree": 27, "disagree": 0}, "on_each_pair's_order": {"agree": 303, "disagree": 20, "too_close_to_tell": 24}}, "rev-vdW-DF2 against r²SCAN": {"on_each_member's_sign": {"agree": 26, "disagree": 0}, "on_each_pair's_order": {"agree": 293, "disagree": 10, "too_close_to_tell": 22}, "mean_difference": 0.0342, "mean_absolute_difference_as_percent_of_the_mean_size": 10.0, "mean_absolute_difference_in_changes_between_members_as_percent_of_their_mean_size": 15.7}, "HSE06 against r²SCAN": {"on_each_member's_sign": {"agree": 23, "disagree": 0}, "on_each_pair's_order": {"agree": 228, "disagree": 7, "too_close_to_tell": 18}, "mean_difference": -0.0578, "mean_absolute_difference_as_percent_of_the_mean_size": 8.6, "mean_absolute_difference_in_changes_between_members_as_percent_of_their_mean_size": 13.1}}}, {"quantity": "its charge with the Fermi level in mid-gap", "methods_and_checks": ["Each member is one guest atom in a supercell at one k-point, corrected for the cell's size, and usually by a larger cell in r²SCAN, which in narrow gaps has four. With VASP its structures were searched for in PBEsol and relaxed in r²SCAN, with rVV10 where that is named. The hybrids HSE06 and DD-RSH-CAM, in our DFT code, start mainly from those and from each other's, and r²SCAN's levels are set against HSE06's band edges, so the three aren't independent. Spin–orbit coupling is left out. Where an element has several sites, members may be on different ones. A value that isn't settled is left out, and the members' own records have further doubts. On 104 measured levels r²SCAN was 14% of the gap off on average, which passed our mark. It missed on 3d metals on a site and in Ge. On 105 measured levels HSE06 was 13% of the gap off on average, which passed our mark. It missed on 3d metals on a site, on interstitials and in Ge. On 98 measured levels DD-RSH-CAM was 16% of the gap off on average, which passed our mark. It missed on 3d metals on a site, on interstitials, in Ge, on single acceptors, on interstitial hydrogen and on 3d metals. The tests of the method as it's run here weren't blind: the calculation, and our rules for which values count, were refined after results on those cases had been seen, though nothing was fitted to them. In earlier blind tests against measurement, all three passed our mark on hydrogen and missed it on single donors, and r²SCAN passed it on 3d metals and missed it on single acceptors. In the tallies, a charge of 0 or two equal charges count as too close to tell."], "members": [{"member": "H", "r²SCAN": -1.0, "HSE06": -1.0, "DD-RSH-CAM": -1.0}, {"member": "Li", "r²SCAN": 1.0, "HSE06": 1.0, "DD-RSH-CAM": 1.0}, {"member": "B", "note": "At a charge of +3 and +1 it has taken one Sb's site in r²SCAN, so the atom without a site is the host's.", "r²SCAN": 1.0}, {"member": "C", "r²SCAN": 0.0, "HSE06": 0.0, "DD-RSH-CAM": 0.0}, {"member": "N", "r²SCAN": 0.0, "HSE06": 0.0, "DD-RSH-CAM": 0.0}, {"member": "O", "r²SCAN": -2.0, "HSE06": -2.0, "DD-RSH-CAM": -2.0}, {"member": "F", "r²SCAN": -1.0, "HSE06": -1.0, "DD-RSH-CAM": -1.0}, {"member": "Na", "r²SCAN": 1.0, "HSE06": 1.0, "DD-RSH-CAM": 1.0}, {"member": "Mg", "note": "At a charge of 0 it has taken one Al's site in r²SCAN, so the atom without a site is the host's.", "r²SCAN": 2.0, "HSE06": 2.0, "DD-RSH-CAM": 2.0}, {"member": "Si", "note": "It was also given starting structures that our other runs suggested, which other members may have lacked. At a charge of −2 it has taken one As's site in r²SCAN, so the atom without a site is the host's.", "r²SCAN": 2.0, "HSE06": 2.0, "DD-RSH-CAM": 2.0}, {"member": "P", "note": "At a charge of +3 it has taken one Sb's site in r²SCAN, so the atom without a site is the host's.", "r²SCAN": 0.0, "HSE06": 0.0, "DD-RSH-CAM": 1.0}, {"member": "Cl", "r²SCAN": -1.0, "HSE06": -1.0, "DD-RSH-CAM": -1.0}, {"member": "Ar", "r²SCAN": 0.0, "HSE06": 0.0, "DD-RSH-CAM": 0.0}, {"member": "K", "r²SCAN": 1.0, "HSE06": 1.0, "DD-RSH-CAM": 1.0}, {"member": "Ti", "r²SCAN": 1.0}, {"member": "Cr", "r²SCAN": 1.0}, {"member": "Mn", "r²SCAN": 2.0, "HSE06": 2.0, "DD-RSH-CAM": 2.0}, {"member": "Fe", "r²SCAN": 1.0, "HSE06": 1.0}, {"member": "Co", "r²SCAN": 1.0}, {"member": "Ni", "r²SCAN": 0.0, "HSE06": 0.0}, {"member": "Cu", "r²SCAN": 1.0, "HSE06": 1.0, "DD-RSH-CAM": 1.0}, {"member": "Zn", "HSE06": 2.0, "DD-RSH-CAM": 2.0}, {"member": "Mo", "r²SCAN": 1.0, "HSE06": 1.0, "DD-RSH-CAM": 1.0}, {"member": "Ru", "r²SCAN": 1.0, "HSE06": 0.0, "DD-RSH-CAM": 0.0}, {"member": "Pd", "r²SCAN": 0.0, "HSE06": 0.0, "DD-RSH-CAM": 0.0}, {"member": "Ag", "r²SCAN": 1.0, "HSE06": 1.0, "DD-RSH-CAM": 1.0}, {"member": "Ta", "r²SCAN": 2.0, "HSE06": 2.0, "DD-RSH-CAM": 2.0}, {"member": "W", "r²SCAN": 1.0, "HSE06": 1.0, "DD-RSH-CAM": 1.0}, {"member": "Au", "HSE06": 1.0, "DD-RSH-CAM": 1.0}], "agreement": {"all methods": {"on_each_member's_sign": {"agree": 18, "disagree": 0, "too_close_to_tell": 7}, "on_each_pair's_order": {"agree": 211, "disagree": 1, "too_close_to_tell": 84}}, "HSE06 against r²SCAN": {"on_each_member's_sign": {"agree": 16, "disagree": 0, "too_close_to_tell": 7}, "on_each_pair's_order": {"agree": 187, "disagree": 0, "too_close_to_tell": 66}, "mean_difference": -0.0435, "mean_absolute_difference_as_percent_of_the_mean_size": 4.5, "mean_absolute_difference_in_changes_between_members_as_percent_of_their_mean_size": 7.2}, "DD-RSH-CAM against r²SCAN": {"on_each_member's_sign": {"agree": 15, "disagree": 0, "too_close_to_tell": 6}, "on_each_pair's_order": {"agree": 151, "disagree": 1, "too_close_to_tell": 58}, "mean_difference": 0.0, "mean_absolute_difference_as_percent_of_the_mean_size": 9.5, "mean_absolute_difference_in_changes_between_members_as_percent_of_their_mean_size": 15.2}}}, {"quantity": "the distance from the guest to its nearest atom at that charge, in Å", "methods_and_checks": ["It is VASP's, in the first supercell, after a search in PBEsol, and wasn't checked against measurement. Each functional relaxes from the last one's structure, and stops once it's predicted to gain under 8 meV more (16 in r²SCAN, after its first step), so distances may be a few hundredths of an Å off its own minimum, or still the last one's."], "members": [{"member": "H", "r²SCAN": 1.87}, {"member": "Li", "r²SCAN": 2.48}, {"member": "B", "note": "At a charge of +3 and +1 it has taken one Sb's site in r²SCAN, so the atom without a site is the host's.", "r²SCAN": 2.07}, {"member": "C"}, {"member": "N", "r²SCAN": 1.81}, {"member": "O", "r²SCAN": 1.96}, {"member": "F", "r²SCAN": 2.03}, {"member": "Na", "r²SCAN": 2.67}, {"member": "Mg", "note": "At a charge of 0 it has taken one Al's site in r²SCAN, so the atom without a site is the host's.", "r²SCAN": 2.52}, {"member": "Si", "note": "It was also given starting structures that our other runs suggested, which other members may have lacked. At a charge of −2 it has taken one As's site in r²SCAN, so the atom without a site is the host's.", "r²SCAN": 2.62}, {"member": "P", "note": "At a charge of +3 it has taken one Sb's site in r²SCAN, so the atom without a site is the host's."}, {"member": "Cl", "r²SCAN": 2.44}, {"member": "Ar", "r²SCAN": 2.62}, {"member": "K", "r²SCAN": 2.74}, {"member": "Ti", "r²SCAN": 2.64}, {"member": "Cr", "r²SCAN": 2.54}, {"member": "Mn", "r²SCAN": 2.52}, {"member": "Fe", "r²SCAN": 2.58}, {"member": "Co", "r²SCAN": 2.51}, {"member": "Ni", "r²SCAN": 2.39}, {"member": "Cu", "r²SCAN": 2.48}, {"member": "Mo", "r²SCAN": 2.57}, {"member": "Ru", "r²SCAN": 2.56}, {"member": "Pd", "r²SCAN": 2.56}, {"member": "Ag", "r²SCAN": 2.63}, {"member": "Ta", "r²SCAN": 2.69}, {"member": "W", "r²SCAN": 2.57}]}]}